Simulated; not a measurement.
{"subject": "a clean grain boundary", "material": "Si (diamond)", "boundary": "Σ5 (210)[001] symmetric tilt boundary", "method": "Plane-wave PAW DFT in our DFT code, at 0 K, without vibrations or spin–orbit coupling. The cell is a periodic bicrystal of 48 atoms, with two equivalent boundaries about 15 Å apart. r²SCAN relaxed its atoms (to 0.01 eV/Å, from a shaken start in place of the program's test for saddles) and its third vector, with the other two held at r²SCAN's bulk lattice. The boundary's energy is the bicrystal's excess over the perfect crystal, on the same k-points in the plane. The work of separation is the energy to part one boundary into two faces in the same repeat, so it has no plastic work and no larger reconstruction. The faces are as the cut leaves them, and may keep part of the boundary. r²SCAN relaxed the faces on a coarser mesh, and their energy is on the bicrystal's. The values in HSE06 and PBEsol are single points on r²SCAN's structures, scaled evenly to each method's own bulk volume. The bicrystal's mesh has 12 k-points (8 in HSE06), a Gaussian smearing of 0.01 eV is extrapolated to none, and the smooth cutoff's middle is 450 eV in r²SCAN, 300 eV in HSE06 and 450 eV in PBEsol. The search for lower electronic states was on for these energies.", "search": "Potentials only proposed the structures. 1,396 trials, many with annealing, varied the grains' slide and the boundary's number of atoms, in repeats of up to 4 coincidence cells. Most ran on Tersoff's and Kumagai's potentials for silicon, scaled to this lattice, and the learned potential PET-MAD ranked the best. The first two searches, which were independent, ended on the same energy. No other form came close on the potential, and r²SCAN relaxed this one. The cut is the weakest that the potential found among 23 flat and wavy ones, with the two weakest compared in r²SCAN.", "lab_check": "Our energies of semiconductors' boundaries have no lab check, as we found no usable measurement in Si or Ge.", "our_tests": "These are of samples from all our crystals. Of 62 boundaries searched again, about three times as long and from other seeds, 4 fell by 3 to 5% in energy and no other by over 1%. In 30, grains 1.7 times as thick changed the energy by 1.3% on average (at most 6.5%), and the excess volume by 0.03 Å (10% of its mean). Relaxing 13 again, with no symmetry and the program's own tolerances and test for saddles, left 12 within 0.5%, while one grain of the other transformed. On six, VASP's r²SCAN was within 3% of our DFT code's in the work of separation, and in the energy within 4%, or 0.003 J/m² for a twin of 0.02.", "doubts": ["Its work of separation is an upper bound, as a larger repeat or a further search may find a weaker cut."], "geometry": {"relation": "The upper grain is the lower one turned by 180° about the boundary's normal.", "disorientation_deg": 36.9, "lower_grain's_directions": {"x": "[001]", "y": "[1-20]"}, "r²SCAN_lattice_constants_A": [5.444, 5.444, 5.444], "in_series": ["symmetric tilt about [001], at 53.1° (the tilt angle, which is 0° on (100))", "symmetric tilt about [11-2], at 101.5° (the tilt angle, which is 0° on (1-10))", "the misorientation of the (310) twin, on other planes through [001], at 45.0° (the plane's inclination to (310))"]}, "boundary_energy_J_m2": {"r²SCAN": 0.424, "HSE06": 0.404, "PBEsol": 0.338}, "work_of_separation_J_m2": {"r²SCAN": 2.96, "HSE06": 2.96, "PBEsol": 2.79}, "agreement": "The methods agree on the sign of the boundary's energy, and span 20% of r²SCAN's value. The methods agree on the sign of the work of separation, and span 6% of r²SCAN's value.", "in_the_RPA": {"method": "The RPA on r²SCAN's orbitals, structure and lattice, with a screening cutoff of 400 eV, beside r²SCAN on the same coarse mesh. Its convergence wasn't tested.", "mesh": [3, 2, 1], "boundary_energy_J_m2": {"RPA": 0.448, "r²SCAN": 0.414}}, "r²SCAN_form": {"about": "A bond joins atoms within 2.95 Å. An atom is disturbed if its nearest shells, of twelve or more atoms, lie, as a root mean square, over a tenth of the shortest bond from their places in either grain. A hole's radius is the distance from its middle to the nearest nucleus. Counts are for one boundary.", "excess_volume_A3_per_A2": 0.03, "repeat_in_coincidence_cells": 1, "repeat's_area_A2": 33.1, "the_boundary's_plane_is": "no mirror or glide plane", "disturbed_atoms_per_nm2": 33.2, "net_bonds_missing_per_nm2": 0.0, "bonds_cut_in_separation_per_nm2": 12.1, "shortest_distances_A": {"bicrystal": {"Si–Si": 2.32}, "bulk": {"Si–Si": 2.36}}, "roomiest_hole's_radius_A": {"bicrystal": 2.53, "bulk": 2.36}}, "r²SCAN_sites": {"about": "The 8 most disturbed of the boundary's unlike sites, and then the bulk's.", "columns": ["element", "height_over_the_boundary_A", "in_each_repeat", "bonds", "shortest_bond_A", "mean_bond_A", "voronoi_volume_A3", "bader_charge_e"], "rows": [["Si", 0.0, 1, 4, 2.34, 2.37, 20.4, -0.05], ["Si", 0.76, 2, 4, 2.32, 2.36, 20.2, -0.06], ["Si", 1.11, 2, 4, 2.33, 2.37, 21.0, 0.01], ["Si", 1.86, 2, 4, 2.33, 2.34, 20.2, 0.04], ["Si", 2.58, 2, 4, 2.32, 2.34, 19.5, 0.0], ["Si", 2.95, 2, 4, 2.36, 2.38, 20.5, -0.01], ["Si", 3.65, 2, 4, 2.36, 2.36, 20.3, 0.01], ["Si", 4.37, 2, 4, 2.32, 2.34, 19.9, 0.02], ["Si", "bulk", null, 4, 2.36, 2.36, 20.2, 0.0]]}, "band_edges_eV": {"about": "The bicrystal's levels are of its sampled k-points alone, which can miss their extremes by tenths of an eV, and a level within about 0.05 eV of an edge can't be told from it. The grains' edges are the perfect crystal's, aligned by the potentials at the atoms in their middles, and where the grains differ, the edge nearer to midgap is taken, and their offset alone narrows the cell's gap. A level beyond its edge, or a gap wider than the crystal's, comes from that sampling or the thin grains, and means only that no level was found in the gap there.", "r²SCAN": {"gap": 0.92, "the_perfect_crystal's_gap": 0.8, "highest_filled_level_over_the_valence_edge": -0.06, "lowest_empty_level_over_the_conduction_edge": 0.06}, "HSE06": {"gap": 1.27, "the_perfect_crystal's_gap": 1.14, "highest_filled_level_over_the_valence_edge": -0.06, "lowest_empty_level_over_the_conduction_edge": 0.08}, "PBEsol": {"gap": 0.61, "the_perfect_crystal's_gap": 0.5, "highest_filled_level_over_the_valence_edge": -0.06, "lowest_empty_level_over_the_conduction_edge": 0.06}}, "r²SCAN_structure": {"about": "The relaxed bicrystal, in Cartesian Å. One boundary lies at z = 14.64, and the other at about 0.", "cell": [[5.444, 0.0, 0.0], [-2.722, 6.087, 0.0], [0.0, 0.0, 29.277]], "atoms": ["Si 2.72 2.88 0.00", "Si -0.91 4.26 0.76", "Si 0.48 0.05 1.11", "Si 1.75 1.85 1.86", "Si 0.38 3.62 2.58", "Si 1.78 5.49 2.95", "Si 3.14 1.21 3.65", "Si -0.98 3.03 4.37", "Si 3.10 4.89 4.83", "Si 1.76 0.60 5.48", "Si 0.41 2.42 6.15", "Si 1.75 4.28 6.67", "Si 3.11 0.00 7.32", "Si 4.48 1.80 7.97", "Si 3.13 3.67 8.49", "Si -0.96 5.48 9.16", "Si 0.38 1.19 9.80", "Si 1.74 3.06 10.27", "Si 0.42 4.88 10.99", "Si 4.50 0.60 11.69", "Si 3.10 2.47 12.06", "Si -0.97 4.23 12.78", "Si -2.25 6.03 13.53", "Si 1.81 1.83 13.88", "Si 0.00 3.21 14.64", "Si 3.63 1.83 15.40", "Si 2.25 6.03 15.75", "Si 0.97 4.23 16.50", "Si 2.35 2.47 17.22", "Si 0.94 0.60 17.59", "Si -0.42 4.88 18.29", "Si 3.71 3.06 19.01", "Si -0.38 1.19 19.47", "Si 0.96 5.48 20.11", "Si 2.31 3.67 20.79", "Si 0.97 1.80 21.31", "Si 2.34 0.00 21.96", "Si -1.75 4.28 22.60", "Si -0.41 2.42 23.12", "Si 3.68 0.60 23.80", "Si 2.34 4.89 24.44", "Si 0.98 3.03 24.91", "Si 2.30 1.21 25.63", "Si -1.78 5.49 26.32", "Si -0.38 3.62 26.70", "Si 3.69 1.85 27.41", "Si 4.97 0.05 28.17", "Si 0.91 4.26 28.52"]}, "run_times": ["search for the boundary's low forms, on Tersoff's potential for silicon (in LAMMPS) and the learned potential PET-MAD: 846 s on 16 vCPUs (AMD EPYC).", "search for the boundary's low forms, on Kumagai's potential for silicon (in LAMMPS) and the learned potential PET-MAD: 519 s on 16 vCPUs (AMD EPYC).", "r²SCAN relaxation of the bulk, in our DFT code (2 atoms): 4 s on 16 vCPUs (AMD EPYC).", "r²SCAN relaxation of one form of the boundary, with single points of it and of the perfect crystal, in our DFT code (48 atoms): 34 s on 8 vCPUs (AMD EPYC).", "search for the boundary's lowest vacancy and self-interstitial, on the search's potentials (144 atoms): 57 s on 16 vCPUs (AMD EPYC).", "r²SCAN relaxation of the boundary's supercell, in our DFT code, 2 runs (144 atoms): 11 to 16 s each on 16 vCPUs (AMD EPYC).", "search for the weakest cut, on the learned potential PET-MAD (48 atoms): 45 s on 16 vCPUs (AMD EPYC).", "r²SCAN relaxation and single point of the cleaved cell, in our DFT code, 2 runs (48 atoms): 53 to 56 s each on 16 vCPUs (AMD EPYC).", "r²SCAN single points of the bicrystal and the perfect crystal, in our DFT code (48 atoms): 53 s on 16 vCPUs (AMD EPYC).", "HSE06 relaxation of the bulk, in our DFT code (2 atoms): 17 s on 16 vCPUs (AMD EPYC).", "HSE06 single points of the bicrystal and the perfect crystal, in our DFT code (48 atoms): 22 s on one H200.", "HSE06 single point of the cleaved cell, in our DFT code (48 atoms): 15 s on one H200.", "PBEsol relaxation of the bulk, in our DFT code (2 atoms): 4 s on 16 vCPUs (AMD EPYC).", "PBEsol single points of the bicrystal and the perfect crystal, in our DFT code (48 atoms): 44 s on 8 vCPUs (AMD EPYC).", "PBEsol single point of the cleaved cell, in our DFT code (48 atoms): 27 s on 16 vCPUs (AMD EPYC).", "r²SCAN and RPA single points of the bicrystal and the perfect crystal, in our DFT code (48 atoms): 108 s on one H200."]}